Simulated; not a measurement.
{"property": "nucleation of a metal on a surface: a small cluster, flat against heaped", "metal": "Ru", "atoms": 3, "substrate": "bare β-Si₃N₄(0001)", "series": ["Ru clusters on bare β-Si₃N₄(0001), by the number of atoms", "Clusters of 3 atoms on bare β-Si₃N₄(0001), by the metal", "Clusters of 3 Ru atoms, by the substrate"], "slab": "The slab was cut from the bulk crystal, with five atomic planes. Its lowest layers are held at the bulk's places, and their cut bonds are capped with H. Its top was annealed with the learned potential PET-MAD-S 1.6, and r²SCAN+rVV10 then chose among several forms. Its cell has 123 atoms. This is the cleaved face, whose threefold Si and twofold N atoms have states in the gap. The crystal's own narrow channels run straight through the slab, to its held back. So a structure in which the slab's atoms have moved far can count some of that gain as binding.", "method": "Plane-wave PAW DFT, with a dipole correction, a 2×2 k-mesh and 0.03 eV of Gaussian smearing, from which the energies are extrapolated to none. r²SCAN+rVV10 (cutoff 510 eV) chose the structures. PBEsol (510 eV) and rev-vdW-DF2 (510 eV) relaxed those again wherever they give a value, with no wider search. All are on r²SCAN+rVV10's lattice. In the DFT code each final energy had a search for lower electronic states with collinear spins, which doesn't try every magnetic order. There is no spin–orbit, zero-point or thermal term, and no vibrations were calculated. The free atom is in each method's lowest state, which needn't be the real atom's.", "search": "The learned potentials PET-MAD-S v1.6.0 and PET-OMat-S v1.0.0 (with D3) and a third one relaxed 370 random, grown and altered starts, and any that split or came within 4.3 Å of its periodic image was dropped. r²SCAN+rVV10 at 450 eV on a 1×1 k-mesh shifted off Γ began to relax 16 of their low structures, and went on with 3, of which 2 had the full settings. A potential also chose some of the relaxations' steps, but every structure here ends on DFT's own forces (at most 0.06 eV/Å, or 0.08 in the other relaxed methods).", "definitions": "A cluster is heaped if an atom sits on top of others, or stands over 1.2 Å above one and clearly further from the slab, so an upright one counts. Any other is called flat, and can be tilted, puckered or even three-dimensional. Either may be a saddle. One under which a bond of the slab has parted counts apart, as reacted. Reactions, alloying and defects weren't searched for. But for their difference, the energies are of the lower of flat and heaped, and a positive binding is a gain.", "known_errors": "This method missed our own marks against measurements. In r²SCAN+rVV10, dimers' binding on metals had a median error of 47% (0.09 eV; always guessing the measured median gives 34%), too strong in 6 of 14, with the right sign in 10 of 11 changes over 0.1 eV. Lone atoms' binding, nearly all on metals, had a median error of 26% (0.53 eV; always guessing the measured median gives 15%), too strong in 21 of 26, with the right sign in 48 of 62 changes over 0.1 eV. Whether the flat cluster of six is the lower gave the observed wetting in 50 of 59 pairs, and wrongly said 'wets' in 9 and 'does not wet' in 0, while guessing that metals alone are wetted gets 50. No nitride, silica or passivated face was among these. A search of twice the effort from another seed, on 25 random pairs of this sort, ended over 0.1 eV lower for 8 of 129 structures and as much higher for 1 (by at most 1.2 eV, or 11% of that one's binding against free atoms). It found 6 forms that the first hadn't, and missed 3. With a denser mesh (and a metal one layer thicker) or a wider sheet, the binding per atom of 12 clusters of four against free atoms moved by at most 0.09 eV (2%). Heaped less flat moved by at most 0.11 eV (10% of its mean size), but for one case whose new search missed the lowest heap, by 2.0 eV.", "doubts": ["Some of these results are doubtful; see the notes after them."], "note": "Its heaped form reaches 2.1 Å deeper than the flat one, into the surface or a hollow of it, and so isn't a mound on top.", "energies_eV": {"heaped less flat, for the whole cluster (positive if flat is lower)": {"r²SCAN+rVV10": 1.81, "PBEsol": 1.52, "rev-vdW-DF2": 1.66}, "binding per atom, against lone adatoms": {"r²SCAN+rVV10": 0.35, "PBEsol": 0.43, "rev-vdW-DF2": 0.49}, "binding of the last atom, against a lone adatom": {"r²SCAN+rVV10": 0.88, "PBEsol": 0.77, "rev-vdW-DF2": 0.88}, "energy per atom over the bulk metal": {"r²SCAN+rVV10": 1.0, "PBEsol": 1.21, "rev-vdW-DF2": 1.1}, "binding per atom, against free atoms": {"r²SCAN+rVV10": 5.67, "PBEsol": 6.56, "rev-vdW-DF2": 6.06}}, "agreement_on_the_sign": {"heaped less flat, for the whole cluster (positive if flat is lower)": "all 3 methods agree", "binding per atom, against lone adatoms": "all 3 methods agree"}, "structures_in_r²SCAN+rVV10": {"surface_cell_ang": [[13.16, 0.0], [-6.58, 11.4]], "flat": {"shape": "planar", "raised_atoms": 0, "distances_between_neighbours_ang": [2.38, 2.52, 2.58], "each_atom's_nearest_in_the_slab_ang": ["N 1.94", "N 1.92", "N 1.93"], "heights_over_the_clean_slab's_highest_atom_but_H_ang": [1.2, 1.11, 1.11], "largest_move_of_a_slab_atom_but_H_ang": 0.44, "bader_charge_e": 0.49, "atoms'_Hirshfeld_moments_muB": [1.3, 1.2, -0.6], "moment_of_the_cell_muB": 2.0, "highest_filled_and_lowest_empty_level_on_the_mesh_from_the_vacuum_eV": [-5.0, -4.12], "binding_within_the_cluster_lifted_off_and_frozen_eV": 6.25, "binding_of_that_frozen_cluster_to_the_slab_eV": 10.77, "distance_to_its_periodic_image_ang": 10.9, "atoms_from_its_middle_ang": ["Ru 1.50 0.08 0.06", "Ru -0.78 1.15 -0.03", "Ru -0.72 -1.23 -0.03"], "nearest_slab_atoms_ang": ["N -0.34 2.37 -1.44", "N -2.05 -1.43 -1.41", "N 2.16 -0.97 -1.43", "Si 0.99 -2.24 -1.35", "Si 1.37 2.04 -1.33", "Si -2.61 0.22 -1.32", "Si -1.61 -2.27 -2.86", "Si 2.64 -0.17 -2.87", "Si -1.31 2.44 -2.86", "N 0.13 -2.41 -2.86", "N -2.30 1.01 -2.86", "N 1.89 1.39 -2.87"]}, "heaped": {"shape": "planar", "raised_atoms": 2, "distances_between_neighbours_ang": [2.33, 2.53, 2.78], "each_atom's_nearest_in_the_slab_ang": ["N 2.13, Si 2.38", "N 2.12, N 2.23, N 2.33", "N 1.98"], "heights_over_the_clean_slab's_highest_atom_but_H_ang": [1.01, -0.99, 1.29], "largest_move_of_a_slab_atom_but_H_ang": 0.56, "bader_charge_e": 1.06, "atoms'_Hirshfeld_moments_muB": [1.6, 0.8, 1.2], "moment_of_the_cell_muB": 4.0, "highest_filled_and_lowest_empty_level_on_the_mesh_from_the_vacuum_eV": [-4.84, -4.14], "binding_within_the_cluster_lifted_off_and_frozen_eV": 6.0, "binding_of_that_frozen_cluster_to_the_slab_eV": 9.21, "distance_to_its_periodic_image_ang": 10.9, "atoms_from_its_middle_ang": ["Ru 1.05 -0.58 0.57", "Ru -0.12 -0.39 -1.43", "Ru -0.93 0.97 0.85"], "nearest_slab_atoms_ang": ["N -0.21 1.76 -0.81", "N -1.77 -1.57 -0.82", "N 2.51 -1.51 -0.67", "N 0.27 -2.59 -2.09", "Si -2.52 -0.09 -0.55", "Si 1.27 -2.67 -0.55", "N -2.20 0.67 -2.20", "N 1.89 0.87 -2.13", "Si 1.51 1.60 -0.51", "Si -1.53 -2.62 -2.11", "Si -1.20 2.10 -2.18", "Si 2.82 -0.64 -2.10", "N -1.94 -1.78 -3.61", "N -0.19 2.02 -3.61", "Si -2.65 -0.20 -3.61", "N 2.25 -1.40 -3.60"]}}, "lone_adatom": {"binding_against_the_free_atom_eV": {"r²SCAN+rVV10": 5.32, "PBEsol": 6.13, "rev-vdW-DF2": 5.57}, "in_r²SCAN+rVV10": {"each_atom's_nearest_in_the_slab_ang": ["N 2.06, N 2.22"], "heights_over_the_clean_slab's_highest_atom_but_H_ang": [0.32], "largest_move_of_a_slab_atom_but_H_ang": 0.38, "bader_charge_e": 0.54, "atoms'_Hirshfeld_moments_muB": [2.0], "moment_of_the_cell_muB": 2.0, "highest_filled_and_lowest_empty_level_on_the_mesh_from_the_vacuum_eV": [-5.63, -4.34]}}, "free_atom's_unpaired_electrons": {"r²SCAN+rVV10": 4.0, "PBEsol": 4.0, "rev-vdW-DF2": 4.0, "HSE06+D3(BJ)": 4.0}, "bulk_metal_cohesive_energy_eV": {"r²SCAN+rVV10": 6.67, "PBEsol": 7.77, "rev-vdW-DF2": 7.16}, "clean_slab_in_r²SCAN+rVV10": {"band_edges_from_the_vacuum_on_a_3x3_mesh_through_Gamma_eV": [-6.19, -3.34]}, "other_runs": "Those of the lone adatom, the clean slab and the other references are in this pair's record of two atoms, and each smaller cluster's in its own.", "notes_on_the_results": {"doubts": ["An atom of the heaped cluster lies 1.0 Å below the slab's highest atom but H, and so in the surface or a hollow of it.", "The program questioned the state or energy of the flat cluster of 2 in HSE06+D3(BJ) (dispersion_reference_change)."]}, "run_times": ["relaxations with a learned potential, and not DFT, 4 runs (126 atoms): 1 to 14 s each on one shared H100.", "search for a cluster's structures on the learned potential PET-MAD-S v1.6.0 (126 atoms): 1,023 s on 8 vCPUs (AMD EPYC).", "search for a cluster's structures on the learned potential PET-OMat-S v1.0.0 (126 atoms): 610 s on 8 vCPUs (AMD EPYC).", "r²SCAN+rVV10 points of a first look at a cluster, in the DFT code, 6 runs (126 atoms): 171 to 444 s each on 8 vCPUs (AMD EPYC).", "r²SCAN+rVV10 points of a first look at a cluster (first steps chosen on PET-MAD-S v1.6.0, corrected to them), in the DFT code, 5 runs (126 atoms): 260 to 407 s each on 8 vCPUs (AMD EPYC).", "r²SCAN+rVV10 points of a first look at a cluster (first steps chosen on PET-OMat-S v1.0.0, corrected to them), in the DFT code, 5 runs (126 atoms): 255 to 432 s each on 8 vCPUs (AMD EPYC).", "r²SCAN+rVV10 points that relax a cluster (first steps chosen on PET-OMat-S v1.0.0, corrected to them), in the DFT code (126 atoms): 134 s on 8 vCPUs (AMD EPYC).", "r²SCAN+rVV10 points that relax a cluster (first steps chosen on PET-MAD-S v1.6.0, corrected to them), in the DFT code, 2 runs (126 atoms): 310 to 402 s each on 8 vCPUs (AMD EPYC).", "r²SCAN+rVV10 points that relax a cluster, with the search for lower states (first steps chosen on PET-OMat-S v1.0.0, corrected to them), in the DFT code (126 atoms): 785 s on 16 vCPUs (AMD EPYC).", "r²SCAN+rVV10 points that relax a cluster, with the search for lower states (first steps chosen on PET-MAD-S v1.6.0, corrected to them), in the DFT code (126 atoms): 951 s on 16 vCPUs (AMD EPYC).", "PBEsol points that relax a cluster, with the search for lower states (first steps chosen on PET-OMat-S v1.0.0, corrected to them), in the DFT code (126 atoms): 453 s on 16 vCPUs (Intel Xeon).", "rev-vdW-DF2 points that relax a cluster, with the search for lower states (first steps chosen on PET-OMat-S v1.0.0, corrected to them), in the DFT code (126 atoms): 443 s on 16 vCPUs (AMD EPYC).", "r²SCAN+rVV10 single points of a cluster lifted off its slab, with the search for lower states, in the DFT code, 2 runs (3 atoms): 333 to 407 s each on 8 vCPUs (AMD EPYC).", "PBEsol points that relax a cluster, with the search for lower states (first steps chosen on PET-MAD-S v1.6.0, corrected to them), in the DFT code (126 atoms): 407 s on 16 vCPUs (AMD EPYC).", "rev-vdW-DF2 points that relax a cluster, with the search for lower states (first steps chosen on PET-MAD-S v1.6.0, corrected to them), in the DFT code (126 atoms): 465 s on 16 vCPUs (AMD EPYC)."]}